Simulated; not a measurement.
{"material": "F-43m BeS(110) on F-43m SiGe(110)", "family": "junctions of semiconductors and insulators", "design": {"substrate": "SiGe", "film": "BeS", "fit": 1}, "method": "One abrupt interface between two stoichiometric slabs in vacuum, at 0 K, with the film strained to the substrate. Indices are on the axes of each space group's standard setting. Each crystal was relaxed beforehand in r²SCAN+rVV10 in VASP. The learned potential PET-MAD ranked its faces and endings, and with D3 chose the arrangement, and but for magnetic metals and some other magnets set the film's thinning and inner displacements and each slab's far face, which DFT holds as they are. r²SCAN+rVV10 in our DFT code (PAW, 480 eV, dipole correction) relaxed up to 6 Å on each side of the interface, and the same atoms of each slab alone, for up to three pairs of endings. The values are those of the pair with the highest work of separation less the cost of its two cuts, which is the potential's less what the bare slabs gain in DFT. Band edges are those of the unstrained bulk crystals in HSE06, plus any spin–orbit shift from r²SCAN in VASP, lined up by the atoms' potentials in each slab's middle, and followed to the interface along any field there.", "check_against_measurements": {"summary": "The valence offsets were compared with published measurements on 103 pairs, whatever face was measured, and the conduction offsets on 40, many of them derived from measured gaps. They were 0.91 and 0.93 eV off (root mean square). Half of the valence offsets were within 0.38 eV, but 19 missed by over 1 eV, and the worst by 3.9 eV. Sorted afterwards, those with a face that is said to be made neutral by a partly filled plane, or with a warning of a field, did no better than predicting no change, and those with a gap of over 6 eV were about 1.2 eV off. The work and the dipole are unchecked. About a fifth of the library was added after this comparison: most of its magnets, ordered alloys and semimetals, every crystal of over 24 atoms, and those with Pr, Nd or a noble gas.", "properties": {"valence offset": {"bar": "missed, with a mean error in a change of 0.92 eV, against a bar of 0.35 and 1.76 for predicting no change", "least_change_taken_as_resolved": "0.95 eV"}, "conduction offset": {"bar": "missed, with a mean error in a change of 0.70 eV, against a bar of 0.35 and 1.42 for predicting no change", "least_change_taken_as_resolved": "0.95 eV"}}}, "known_limit": "Our DFT code often warns that a k-mesh, which is shifted off Γ, lacks the crystal's symmetry. For 107 bulk crystals with that warning, the HSE06 gaps were within 0.1 eV of VASP's. Its effect on the slabs is untested.", "warnings": ["Nothing tests how far the two crystals would react in time, or whether this interface could be grown. Other faces, endings or oxygen contents can give very different values."], "caution": "Some of these results are doubtful; see the notes after them.", "substrate": {"formula": "SiGe", "space_group": "F-43m", "lattice_lengths_A": [5.53, 5.53, 5.53], "face": "(110)", "cells_in_the_ending": 1, "outer_planes_before_relaxing": "SiGe, SiGe at 2.0 Å", "on_the_relaxed_bare_face": "each element's outermost atom lies at a depth of 0.0 Å for Ge and 0.8 Å for Si", "hse06_gap_eV": 1.01, "r2scan_rvv10_gap_without_spin_orbit_coupling_eV": 0.72, "spin_orbit_coupling_included": true, "bare_ionisation_energy_eV": 5.11, "bare_electron_affinity_eV": 4.1}, "film": {"formula": "BeS", "space_group": "F-43m", "lattice_lengths_A": [4.865, 4.865, 4.865], "face": "(110)", "cells_in_the_ending": 1, "outer_planes_before_relaxing": "BeS, BeS at 1.7 Å", "on_the_relaxed_bare_face": "each element's outermost atom lies at a depth of 0.0 Å for S and 0.5 Å for Be", "note": "The lattice lengths are the unstrained crystal's, and the bare levels the strained film's.", "hse06_gap_eV": 4.08, "r2scan_rvv10_gap_without_spin_orbit_coupling_eV": 3.53, "spin_orbit_coupling_included": false, "bare_ionisation_energy_eV": 7.1, "bare_electron_affinity_eV": 3.02}, "fit": "4 cells of BeS(110) on 3 of SiGe(110), with [1-10] along [1-1-2], in 64.9 Å² and 166 atoms; the film is strained by −1.6% and −1.6% in the plane and +0.9% along its normal", "values": {"valence_offset_eV": -2.23, "conduction_offset_eV": 0.84, "work_of_separation_J_per_m2": 0.76, "shortest_distance_across_A": 2.27, "interface_dipole_eV": -0.24, "alignment": "straddling (type I), with the lower conduction edge in SiGe and the higher valence edge in SiGe"}, "standard_errors": {}, "definitions": {"valence_offset_eV": "The film's valence edge less the substrate's.", "conduction_offset_eV": "The film's conduction edge less the substrate's.", "work_of_separation_J_per_m2": "The energy to part the interface into two relaxed slabs, with the film still strained.", "shortest_distance_across_A": "The shortest distance between an atom of the substrate and one of the film.", "interface_dipole_eV": "How far joining raises the film's levels against the substrate's, from where a common vacuum level puts them."}, "search": ["the learned potential PET-MAD, with D3's dispersion, relaxed 32 placings, and has a work of separation of 0.80 J/m² for this one", "SiGe ends, before relaxing and in one cell of its face, in SiGe, SiGe at 2.0 Å", "BeS ends, before relaxing and in one cell of its face, in BeS, BeS at 1.7 Å", "the far face of SiGe, away from the interface, is capped with hydrogen, which the count of atoms includes"], "other_endings": [], "bonding": "shortest distance across 2.27 Å (Be–Si, the film's atom first); contacts within 1.17 times their covalent radii and 0.7 Å of both atoms' shortest: Be–Si 1.5 per nm² at 2.27 Å, S–Si 3.1 per nm² at 2.28–2.37 Å, Be–Ge 3.1 per nm² at 2.29–2.31 Å, S–Ge 1.5 per nm² at 2.45 Å", "structure": {"cell_A": [[3.911, 5.53, 0.0], [-7.821, 5.53, 0.0], [0.0, 0.0, 56.0]], "symbols": "Ge Si Ge Si Ge Si Ge Si Ge Si Ge Si Ge Si Ge Si Ge Si Ge Si Ge Si Ge Si H H Ge Si Ge Si Ge Si Ge Si Ge Si Ge Si Ge Si Ge Si Ge Si Ge Si Ge Si Ge Si H H Ge Si Ge Si Ge Si Ge Si Ge Si Ge Si Ge Si Ge Si Ge Si Ge Si Ge Si Ge Si H H Be S Be S Be S Be S Be S Be S Be S Be S Be S Be S Be S Be S Be S Be S Be S Be S Be S Be S Be S Be S Be S Be S Be S Be S Be S Be S Be S Be S Be S Be S Be S Be S Be S Be S Be S Be S Be S Be S Be S Be S Be S Be S Be S Be S", "substrate_atoms": 78, "positions_from_the_learned_potential_A": [[-1.95, 8.28, 8.18], [0.01, 6.93, 8.16], [-3.9, 5.53, 10.1], [-5.86, 4.15, 10.1], [-1.95, 8.3, 12.05], [-3.91, 6.91, 12.05], [-3.91, 5.53, 14.01], [-1.96, 9.68, 14.01], [-1.96, 8.3, 15.96], [-3.91, 6.91, 15.96], [-3.91, 11.06, 17.92], [-1.96, 9.68, 17.92], [-1.96, 8.3, 19.87], [-3.91, 6.91, 19.87], [-3.91, 5.53, 21.83], [-1.96, 9.68, 21.83], [-1.96, 8.3, 23.78], [-3.91, 6.91, 23.78], [-3.93, 5.52, 25.74], [-1.98, 9.65, 25.76], [-2.07, 8.32, 27.78], [-3.92, 6.79, 27.77], [-3.73, 5.46, 29.79], [-6.07, 4.37, 29.63], [-1.95, 9.17, 6.93], [0.01, 6.05, 6.96], [-5.86, 8.28, 8.18], [-3.9, 6.93, 8.16], [-7.81, 5.53, 10.1], [1.96, 4.15, 10.1], [-5.86, 8.3, 12.05], [0.0, 1.38, 12.05], [0.0, 0.0, 14.01], [1.96, 4.15, 14.01], [1.96, 2.77, 15.96], [0.0, 1.38, 15.96], [-0.0, 5.53, 17.92], [1.96, 4.15, 17.92], [-5.87, 8.3, 19.87], [-0.0, 1.38, 19.87], [0.0, 0.0, 21.83], [1.96, 4.15, 21.83], [-5.87, 8.3, 23.78], [-0.0, 1.38, 23.78], [-3.92, 11.03, 25.7], [1.96, 4.11, 25.77], [-5.86, 8.2, 27.71], [-0.01, 1.34, 27.64], [-0.21, 0.19, 29.67], [1.99, 4.02, 29.66], [1.96, 3.64, 6.93], [-3.9, 6.05, 6.96], [-1.95, 2.75, 8.18], [0.01, 1.4, 8.16], [0.01, 5.53, 10.1], [-1.95, 4.15, 10.1], [-1.95, 2.77, 12.05], [0.0, 6.91, 12.05], [-0.0, 5.53, 14.01], [-1.96, 4.15, 14.01], [-1.96, 2.77, 15.96], [-0.0, 6.91, 15.96], [-3.91, 5.53, 17.92], [-1.96, 4.15, 17.92], [-1.96, 2.77, 19.87], [0.0, 6.91, 19.87], [-0.0, 5.53, 21.83], [-1.96, 4.15, 21.83], [-1.96, 2.77, 23.78], [0.0, 6.91, 23.78], [0.02, 5.56, 25.76], [-1.94, 4.19, 25.72], [-1.87, 2.78, 27.63], [-0.01, 7.11, 27.63], [0.18, 5.52, 29.33], [-1.79, 4.18, 29.55], [-1.95, 3.64, 6.93], [0.01, 0.52, 6.96], [-5.42, 4.33, 48.57], [-1.3, 3.49, 49.07], [-2.2, 4.13, 47.29], [-4.17, 3.45, 47.23], [-5.14, 4.14, 45.49], [-1.25, 3.45, 45.52], [-2.21, 4.13, 43.78], [-4.17, 3.45, 43.78], [-5.14, 4.13, 42.05], [-1.24, 3.45, 42.05], [-2.21, 4.13, 40.31], [-4.17, 3.45, 40.31], [-5.14, 4.13, 38.58], [-1.24, 3.45, 38.58], [-2.21, 4.13, 36.84], [-4.17, 3.45, 36.84], [-5.11, 4.13, 35.14], [-1.22, 3.44, 35.09], [-2.14, 4.11, 33.35], [-4.09, 3.44, 33.38], [-5.22, 4.41, 32.02], [-1.14, 3.34, 31.55], [-1.51, 1.57, 48.57], [-5.21, 6.26, 49.07], [-6.11, 6.9, 47.29], [-0.26, 0.69, 47.23], [-1.23, 1.37, 45.49], [-5.16, 6.22, 45.52], [-6.12, 6.9, 43.78], [-0.26, 0.68, 43.78], [-1.23, 1.37, 42.05], [-5.15, 6.22, 42.05], [-6.12, 6.9, 40.31], [-0.26, 0.68, 40.31], [-1.23, 1.37, 38.58], [-5.15, 6.22, 38.58], [-6.12, 6.9, 36.84], [-0.26, 0.68, 36.84], [-1.27, 1.36, 35.14], [-5.14, 6.2, 35.17], [-6.22, 6.97, 33.6], [-0.32, 0.68, 33.4], [-1.15, 1.22, 31.54], [-5.39, 6.4, 31.91], [-3.46, 7.1, 48.57], [0.66, 6.26, 49.07], [-0.25, 6.9, 47.29], [-2.21, 6.22, 47.23], [-3.19, 6.9, 45.49], [0.71, 6.22, 45.52], [-0.25, 6.9, 43.78], [-2.22, 6.22, 43.78], [-3.18, 6.9, 42.05], [0.72, 6.22, 42.05], [-0.25, 6.9, 40.31], [-2.22, 6.22, 40.31], [-3.18, 6.9, 38.58], [0.72, 6.22, 38.58], [-0.25, 6.9, 36.84], [-2.22, 6.22, 36.84], [-3.17, 6.87, 35.1], [0.67, 6.24, 35.08], [-0.3, 6.89, 33.32], [-2.23, 6.17, 33.32], [-3.42, 6.76, 31.67], [0.7, 6.18, 31.57], [0.45, 4.33, 48.57], [-3.25, 9.02, 49.07], [-4.16, 9.66, 47.29], [1.7, 3.45, 47.23], [0.72, 4.14, 45.49], [-3.2, 8.98, 45.52], [-4.16, 9.66, 43.78], [1.69, 3.45, 43.78], [0.73, 4.13, 42.05], [-3.2, 8.98, 42.05], [-4.16, 9.66, 40.31], [1.69, 3.45, 40.31], [0.73, 4.13, 38.58], [-3.2, 8.98, 38.58], [-4.16, 9.66, 36.84], [1.69, 3.45, 36.84], [0.73, 4.18, 35.15], [-3.16, 8.96, 35.07], [-4.14, 9.68, 33.38], [1.72, 3.49, 33.45], [0.89, 4.06, 31.65], [-2.98, 8.86, 31.54]], "relaxed_positions_A": [[-1.95, 8.28, 8.18], [0.01, 6.93, 8.16], [-3.9, 5.53, 10.1], [-5.86, 4.15, 10.1], [-1.95, 8.3, 12.05], [-3.91, 6.91, 12.05], [-3.91, 5.53, 14.01], [-1.96, 9.68, 14.01], [-1.96, 8.3, 15.96], [-3.91, 6.91, 15.96], [-3.91, 11.06, 17.92], [-1.96, 9.68, 17.92], [-1.96, 8.3, 19.87], [-3.91, 6.91, 19.87], [-3.91, 5.53, 21.83], [-1.96, 9.68, 21.83], [-1.96, 8.3, 23.78], [-3.91, 6.91, 23.78], [-3.92, 5.52, 25.73], [-1.97, 9.67, 25.75], [-2.05, 8.35, 27.78], [-3.91, 6.82, 27.72], [-3.72, 5.52, 29.77], [-6.06, 4.41, 29.63], [-1.95, 9.17, 6.93], [0.01, 6.05, 6.96], [-5.86, 8.28, 8.18], [-3.9, 6.93, 8.16], [-7.81, 5.53, 10.1], [1.96, 4.15, 10.1], [-5.86, 8.3, 12.05], [0.0, 1.38, 12.05], [0.0, 0.0, 14.01], [1.96, 4.15, 14.01], [1.96, 2.77, 15.96], [0.0, 1.38, 15.96], [0.0, 5.53, 17.92], [1.96, 4.15, 17.92], [-5.87, 8.3, 19.87], [0.0, 1.38, 19.87], [0.0, 0.0, 21.83], [1.96, 4.15, 21.83], [-5.87, 8.3, 23.78], [0.0, 1.38, 23.78], [-3.92, 11.03, 25.7], [1.96, 4.11, 25.77], [-5.87, 8.2, 27.71], [-0.01, 1.33, 27.63], [-0.23, 0.21, 29.69], [2.0, 4.0, 29.67], [1.96, 3.64, 6.93], [-3.9, 6.05, 6.96], [-1.95, 2.75, 8.18], [0.01, 1.4, 8.16], [0.01, 5.53, 10.1], [-1.95, 4.15, 10.1], [-1.95, 2.77, 12.05], [0.0, 6.91, 12.05], [0.0, 5.53, 14.01], [-1.96, 4.15, 14.01], [-1.96, 2.77, 15.96], [0.0, 6.91, 15.96], [-3.91, 5.53, 17.92], [-1.96, 4.15, 17.92], [-1.96, 2.77, 19.87], [0.0, 6.91, 19.87], [0.0, 5.53, 21.83], [-1.96, 4.15, 21.83], [-1.96, 2.77, 23.78], [0.0, 6.91, 23.78], [0.02, 5.55, 25.75], [-1.94, 4.19, 25.72], [-1.87, 2.76, 27.62], [-0.02, 7.1, 27.63], [0.17, 5.48, 29.31], [-1.8, 4.17, 29.54], [-1.95, 3.64, 6.93], [0.01, 0.52, 6.96], [-5.41, 4.32, 48.61], [-1.29, 3.48, 49.11], [-2.2, 4.12, 47.33], [-4.17, 3.44, 47.26], [-5.14, 4.13, 45.52], [-1.24, 3.45, 45.56], [-2.21, 4.12, 43.82], [-4.17, 3.44, 43.82], [-5.14, 4.12, 42.08], [-1.24, 3.44, 42.08], [-2.21, 4.12, 40.35], [-4.17, 3.44, 40.35], [-5.14, 4.12, 38.61], [-1.24, 3.44, 38.61], [-2.21, 4.12, 36.88], [-4.17, 3.44, 36.88], [-5.12, 4.12, 35.16], [-1.22, 3.44, 35.12], [-2.14, 4.11, 33.36], [-4.09, 3.42, 33.43], [-5.25, 4.38, 32.1], [-1.15, 3.34, 31.56], [-1.5, 1.56, 48.61], [-5.21, 6.25, 49.11], [-6.11, 6.89, 47.33], [-0.26, 0.68, 47.26], [-1.23, 1.36, 45.52], [-5.15, 6.21, 45.56], [-6.12, 6.89, 43.82], [-0.26, 0.68, 43.82], [-1.23, 1.36, 42.08], [-5.15, 6.21, 42.08], [-6.12, 6.89, 40.35], [-0.26, 0.68, 40.35], [-1.23, 1.36, 38.61], [-5.15, 6.21, 38.61], [-6.12, 6.89, 36.88], [-0.26, 0.68, 36.88], [-1.27, 1.35, 35.15], [-5.14, 6.2, 35.21], [-6.22, 6.96, 33.61], [-0.33, 0.68, 33.42], [-1.15, 1.23, 31.55], [-5.37, 6.37, 31.95], [-3.46, 7.09, 48.61], [0.66, 6.25, 49.11], [-0.24, 6.89, 47.33], [-2.21, 6.21, 47.26], [-3.19, 6.89, 45.52], [0.71, 6.21, 45.56], [-0.25, 6.89, 43.82], [-2.22, 6.21, 43.82], [-3.18, 6.89, 42.08], [0.72, 6.21, 42.08], [-0.25, 6.89, 40.35], [-2.22, 6.21, 40.35], [-3.18, 6.89, 38.61], [0.72, 6.21, 38.61], [-0.25, 6.89, 36.88], [-2.22, 6.21, 36.88], [-3.17, 6.87, 35.11], [0.68, 6.23, 35.12], [-0.29, 6.87, 33.33], [-2.23, 6.17, 33.34], [-3.4, 6.76, 31.67], [0.71, 6.18, 31.59], [0.45, 4.32, 48.61], [-3.25, 9.01, 49.11], [-4.16, 9.65, 47.33], [1.7, 3.44, 47.26], [0.72, 4.13, 45.52], [-3.2, 8.98, 45.56], [-4.16, 9.65, 43.82], [1.69, 3.44, 43.82], [0.73, 4.12, 42.08], [-3.19, 8.97, 42.08], [-4.16, 9.65, 40.35], [1.69, 3.44, 40.35], [0.73, 4.12, 38.61], [-3.19, 8.97, 38.61], [-4.16, 9.65, 36.88], [1.69, 3.44, 36.88], [0.73, 4.16, 35.16], [-3.17, 8.96, 35.1], [-4.14, 9.67, 33.38], [1.71, 3.48, 33.46], [0.89, 4.05, 31.65], [-2.99, 8.85, 31.56]], "largest_force_eV_per_A": 0.015}, "notes_on_the_results": {"warnings": ["Alone, the slab of SiGe has states deep in its gap, as a face that isn't fully reconstructed does. Its bare levels, the dipole and the work may therefore be far from a real surface's, and so may the line-up where the crystals hardly bond."]}, "run_times": ["structure search with the learned potential PET-MAD and D3 (166 atoms): 256 s on 16 vCPUs (AMD EPYC).", "r²SCAN+rVV10 potentials and edges of a bulk crystal in our DFT code, 2 runs (2 atoms): 3 to 4 s each on 16 vCPUs (AMD EPYC).", "HSE06 band edges of a bulk crystal in our DFT code, 2 runs (2 atoms): 4 to 6 s each on 16 vCPUs (AMD EPYC).", "r²SCAN+rVV10 relaxation of a slab in our DFT code, 3 runs (78 to 166 atoms): 50 to 426 s each on 16 vCPUs (AMD EPYC, Intel Xeon).", "r²SCAN+rVV10 single point of a slab in our DFT code, 3 runs (78 to 166 atoms): 17 to 149 s each on 16 vCPUs (AMD EPYC, Intel Xeon)."]}